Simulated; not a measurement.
{"material": "R3m Sb₂TeSe₂(0001) on Fm-3m GeTe(111)", "family": "junctions of semiconductors and insulators", "design": {"substrate": "GeTe Fm-3m", "film": "Sb2TeSe2", "fit": 1}, "method": "One abrupt interface between two stoichiometric slabs in vacuum, at 0 K, with the film strained to the substrate. Indices are on the axes of each space group's standard setting. Each crystal was relaxed beforehand in r²SCAN+rVV10 in VASP. The learned potential PET-MAD ranked its faces and endings, and with D3 chose the arrangement, and but for magnetic metals and some other magnets set the film's thinning and inner displacements and each slab's far face, which DFT holds as they are. r²SCAN+rVV10 in our DFT code (PAW, 480 eV, dipole correction) relaxed up to 6 Å on each side of the interface, and the same atoms of each slab alone, for up to three pairs of endings. The values are those of the pair with the highest work of separation less the cost of its two cuts, which is the potential's less what the bare slabs gain in DFT. Band edges are those of the unstrained bulk crystals in HSE06, plus any spin–orbit shift, lined up by the atoms' potentials in each slab's middle, and followed to the interface along any field there. The spin–orbit shifts of GeTe and Sb₂TeSe₂ are HSE06's own, on that build. They're how far the whole zone's edges move, against the mean potential, when the coupling is turned on.", "check_against_measurements": {"summary": "The valence offsets were compared with published measurements on 103 pairs, whatever face was measured, and the conduction offsets on 40, many of them derived from measured gaps. They were 0.91 and 0.93 eV off (root mean square). Half of the valence offsets were within 0.38 eV, but 19 missed by over 1 eV, and the worst by 3.9 eV. Sorted afterwards, those with a face that is said to be made neutral by a partly filled plane, or with a warning of a field, did no better than predicting no change, and those with a gap of over 6 eV were about 1.2 eV off. The work and the dipole are unchecked. About a fifth of the library was added after this comparison: most of its magnets, ordered alloys and semimetals, every crystal of over 24 atoms, and those with Pr, Nd or a noble gas.", "properties": {"valence offset": {"bar": "missed, with a mean error in a change of 0.92 eV, against a bar of 0.35 and 1.76 for predicting no change", "least_change_taken_as_resolved": "0.95 eV"}, "conduction offset": {"bar": "missed, with a mean error in a change of 0.70 eV, against a bar of 0.35 and 1.42 for predicting no change", "least_change_taken_as_resolved": "0.95 eV"}}}, "known_limit": "Our DFT code often warns that a k-mesh, which is shifted off Γ, lacks the crystal's symmetry. For 107 bulk crystals with that warning, the HSE06 gaps were within 0.1 eV of VASP's. Its effect on the slabs is untested.", "warnings": ["Nothing tests how far the two crystals would react in time, or whether this interface could be grown. Other faces, endings or oxygen contents can give very different values."], "caution": "Some of these results are doubtful; see the notes after them.", "substrate": {"formula": "GeTe", "space_group": "Fm-3m", "lattice_lengths_A": [5.945, 5.945, 5.945], "face": "(111)", "cells_in_the_ending": 2, "outer_planes_before_relaxing": "Ge, Te₂ at 1.7 Å", "on_the_relaxed_bare_face": "each element's outermost atom lies at a depth of 0.0 Å for Ge and 1.3 Å for Te", "hse06_gap_eV": 0.26, "r2scan_rvv10_gap_without_spin_orbit_coupling_eV": 0.12, "spin_orbit_coupling_included": true, "bare_ionisation_energy_eV": 4.43, "bare_electron_affinity_eV": 4.17}, "film": {"formula": "Sb2TeSe2", "space_group": "R3m", "lattice_lengths_A": [4.113, 4.113, 29.757], "face": "(0001)", "cells_in_the_ending": 1, "outer_planes_before_relaxing": "Te, Sb at 1.8 Å", "on_the_relaxed_bare_face": "each element's outermost atom lies at a depth of 0.0 Å for Te, 1.7 Å for Sb and 3.5 Å for Se", "note": "The lattice lengths are the unstrained crystal's, and the bare levels the strained film's.", "hse06_gap_eV": 0.33, "r2scan_rvv10_gap_without_spin_orbit_coupling_eV": 0.57, "spin_orbit_coupling_included": true, "bare_ionisation_energy_eV": 4.99, "bare_electron_affinity_eV": 4.66}, "fit": "2 cells of Sb₂TeSe₂(0001) on 2 of GeTe(111), with [1-210] along [10-1], in 30.6 Å² and 58 atoms; the film is strained by +2.2% and +2.2% in the plane and −2.1% along its normal", "values": {"valence_offset_eV": null, "conduction_offset_eV": null, "work_of_separation_J_per_m2": 0.45, "shortest_distance_across_A": 3.21, "interface_dipole_eV": null, "alignment": null}, "standard_errors": {"valence_offset_eV": null, "conduction_offset_eV": null, "interface_dipole_eV": null}, "definitions": {"valence_offset_eV": "The film's valence edge less the substrate's.", "conduction_offset_eV": "The film's conduction edge less the substrate's.", "work_of_separation_J_per_m2": "The energy to part the interface into two relaxed slabs, with the film still strained.", "shortest_distance_across_A": "The shortest distance between an atom of the substrate and one of the film.", "interface_dipole_eV": "How far joining raises the film's levels against the substrate's, from where a common vacuum level puts them.", "standard_errors": "Rough allowances for tied endings, a field in a slab, charge in r²SCAN's bands or a semimetal's gap on the k-mesh. They aren't statistical, and leave out the method's own error."}, "search": ["the learned potential PET-MAD, with D3's dispersion, relaxed 32 placings, and has a work of separation of 0.45 J/m² for this one", "GeTe(111) is made neutral by a partly filled outer plane, and ends, before relaxing and in 2 cells of its face, in Ge, Te₂ at 1.7 Å", "Sb₂TeSe₂ ends, before relaxing and in one cell of its face, in Te, Sb at 1.8 Å"], "other_endings": [], "bonding": "shortest distance across 3.21 Å (Te–Ge, the film's atom first); contacts within 1.17 times their covalent radii and 0.7 Å of both atoms' shortest: none", "structure": {"cell_A": [[4.204, 0.0, 0.0], [0.0, 7.281, 0.0], [0.0, 0.0, 67.2]], "symbols": "Ge Te Te Ge Ge Te Te Ge Ge Te Te Ge Ge Te Te Ge Ge Te Te Ge Ge Te Te Ge Ge Te Te Ge Se Sb Se Sb Te Se Sb Se Sb Te Se Sb Se Sb Te Se Sb Se Sb Te Se Sb Se Sb Te Se Sb Se Sb Te", "substrate_atoms": 28, "positions_from_the_learned_potential_A": [[2.12, 6.06, 7.59], [0.01, 4.82, 8.96], [2.11, 1.15, 8.98], [0.01, 0.04, 10.52], [2.11, 3.71, 11.04], [2.1, 6.01, 12.59], [0.0, 2.41, 12.5], [2.1, 1.21, 14.27], [4.2, 4.85, 14.27], [0.0, 7.28, 15.98], [2.1, 3.64, 15.98], [0.0, 2.43, 17.7], [2.1, 6.07, 17.7], [2.1, 1.21, 19.42], [4.2, 4.85, 19.42], [2.1, 3.64, 21.13], [0.0, 7.28, 21.13], [0.0, 2.43, 22.85], [2.1, 6.07, 22.85], [0.0, 4.85, 24.56], [2.1, 1.21, 24.56], [2.09, 3.69, 26.23], [4.2, 0.01, 26.3], [2.12, 5.99, 27.79], [4.2, 2.38, 28.3], [4.18, 4.92, 29.81], [2.09, 1.24, 29.84], [2.09, 3.63, 31.18], [2.08, 3.74, 59.61], [4.18, 4.95, 58.16], [4.18, 2.52, 56.36], [2.08, 3.74, 54.56], [2.08, 1.31, 52.83], [4.18, 2.52, 49.89], [2.07, 3.74, 48.42], [2.08, 1.31, 46.66], [4.18, 2.53, 44.85], [2.08, 3.74, 43.12], [2.07, 1.31, 40.18], [4.18, 2.52, 38.71], [2.08, 3.74, 36.94], [2.08, 1.3, 35.18], [4.17, 2.49, 33.44], [4.18, 0.1, 59.61], [2.08, 1.31, 58.16], [2.08, 6.16, 56.36], [4.18, 0.1, 54.56], [4.18, 4.95, 52.83], [2.07, 6.16, 49.89], [4.18, 0.1, 48.42], [4.18, 4.95, 46.66], [2.08, 6.17, 44.85], [4.18, 0.1, 43.12], [4.18, 4.95, 40.18], [2.07, 6.16, 38.71], [4.18, 0.1, 36.94], [4.18, 4.97, 35.08], [2.08, 6.21, 33.39]], "relaxed_positions_A": [[2.12, 6.06, 7.59], [0.01, 4.82, 8.96], [2.11, 1.15, 8.98], [0.01, 0.04, 10.52], [2.11, 3.71, 11.04], [2.1, 6.01, 12.59], [0.0, 2.41, 12.5], [2.1, 1.21, 14.27], [4.2, 4.85, 14.27], [0.0, 7.28, 15.98], [2.1, 3.64, 15.98], [0.0, 2.43, 17.7], [2.1, 6.07, 17.7], [2.1, 1.21, 19.42], [4.2, 4.85, 19.42], [2.1, 3.64, 21.13], [0.0, 7.28, 21.13], [0.0, 2.43, 22.85], [2.1, 6.07, 22.85], [0.0, 4.85, 24.56], [2.1, 1.21, 24.56], [2.1, 3.68, 26.26], [4.2, 0.04, 26.3], [2.1, 6.02, 27.79], [4.2, 2.4, 28.26], [4.19, 4.93, 29.76], [2.1, 1.25, 29.81], [2.09, 3.64, 31.12], [2.09, 3.75, 59.52], [4.19, 4.96, 58.08], [4.19, 2.53, 56.28], [2.08, 3.75, 54.47], [2.08, 1.32, 52.74], [4.18, 2.54, 49.81], [2.08, 3.75, 48.34], [2.08, 1.32, 46.57], [4.19, 2.54, 44.77], [2.08, 3.75, 43.03], [2.08, 1.32, 40.1], [4.18, 2.53, 38.63], [2.08, 3.73, 36.83], [2.08, 1.31, 35.06], [4.18, 2.51, 33.27], [4.19, 0.11, 59.52], [2.09, 1.32, 58.08], [2.09, 6.17, 56.28], [4.19, 0.11, 54.47], [4.19, 4.96, 52.74], [2.08, 6.18, 49.81], [4.18, 0.11, 48.34], [4.19, 4.96, 46.57], [2.08, 6.18, 44.77], [4.19, 0.11, 43.03], [4.18, 4.96, 40.1], [2.08, 6.17, 38.63], [4.18, 0.11, 36.84], [4.18, 4.96, 35.0], [2.08, 6.18, 33.27]], "largest_force_eV_per_A": 0.036}, "notes_on_the_results": {"warnings": ["GeTe's bare levels, and so the dipole, are those of its partly filled plane, and may be far from a real surface's. So may the line-up, where the crystals hardly bond.", "Spin–orbit coupling may close or invert GeTe's gap, so its edges may be out by a few tenths of an eV.", "The slab of Sb₂TeSe₂ carries a field. The values are less sure for that.", "In the slab of Sb₂TeSe₂, the elements' potentials have shifted from the bulk's by amounts that differ by 0.25 eV, and their mean places its edges.", "Alone, the slab of Sb₂TeSe₂ has states deep in its gap, as a face that isn't fully reconstructed does. Its bare levels, the dipole and the work may therefore be far from a real surface's, and so may the line-up where the crystals hardly bond.", "Spin–orbit coupling may close or invert Sb₂TeSe₂'s gap, so its edges may be out by a few tenths of an eV.", "The comparison with measurements had no search of the whole zone, and took every spin–orbit shift from r²SCAN, so it doesn't test how the edges of GeTe and Sb₂TeSe₂ are found here."], "why_null": "Values of valence_offset_eV, conduction_offset_eV, interface_dipole_eV and alignment that aren't known to be sound are left out."}, "run_times": ["structure search with the learned potential PET-MAD and D3 (58 atoms): 121 s on 16 vCPUs (AMD EPYC).", "r²SCAN+rVV10 potentials and edges of a bulk crystal in our DFT code, 2 runs (2 to 5 atoms): 3 to 6 s each on 16 vCPUs (AMD EPYC).", "HSE06 band edges of a bulk crystal in our DFT code, 2 runs (2 to 5 atoms): 5 to 21 s each on 16 vCPUs (AMD EPYC, Intel Xeon).", "r²SCAN+rVV10 relaxation of a slab in our DFT code, 3 runs (28 to 58 atoms): 32 to 144 s each on 16 vCPUs (Intel Xeon).", "r²SCAN+rVV10 single point of a slab in our DFT code, 3 runs (28 to 58 atoms): 31 to 136 s each on 16 vCPUs (Intel Xeon).", "HSE06 band edges of GeTe, at listed points and over the zone, in our DFT code (2 atoms): 10 s on 16 vCPUs (AMD EPYC).", "HSE06 band edges of GeTe over the zone, without and with spin–orbit coupling, each started from r²SCAN, in our DFT code (2 atoms): 27 s on 16 vCPUs (Intel Xeon).", "HSE06 band edges of Sb₂TeSe₂, at listed points and over the zone, in our DFT code (5 atoms): 22 s on 16 vCPUs (Intel Xeon).", "HSE06 band edges of Sb₂TeSe₂ over the zone, without and with spin–orbit coupling, each started from r²SCAN, in our DFT code (5 atoms): 251 s on 16 vCPUs (Intel Xeon)."]}